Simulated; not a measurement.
{"formula": "YNb3(PO4)6", "space_group": "R3", "property": "Bader charges", "method": {"name": "r²SCAN, with Bader's analysis of the density", "program": "our DFT code", "known_error": "In our tests on over 100 crystals, our DFT code's and VASP's mean charges of an element differed by 0.01 e in the median, and by about 0.3 e at most, in perchlorates, where our DFT code's match a calculation with all the electrons."}, "notes": ["Sites are numbered by element in the order of the structure's list, and are given only where an element's atoms differ by 0.05 e or more.", "A Bader charge is not an oxidation state: in a salt it's usually smaller, and in an alloy it also counts how the atoms share the space.", "Our own script averages the atoms' charges, and gives any maximum of the density on a bond between two like atoms of a non-metal or metalloid to those atoms.", "The remaining notes are on the crystal's structure and ground state.", "In a wide-gap oxide of Ti, V, Nb, Ta, Mo or W, the gap in r²SCAN is typically 0 to 15% below the measured edge of absorption, by our tests."], "values": {"mean_charges_e": {"Y": 2.39, "Nb": 3.03, "P": 3.91, "O": -1.46}, "charges_of_unlike_sites_e": {"O1": -1.42, "O2": -1.41, "O3": -1.41, "O4": -1.54, "O5": -1.54, "O6": -1.45, "O7": -1.45, "O8": -1.44}, "mean_basin_volumes_Å3": {"Y": 12.4, "Nb": 8.9, "P": 2.8, "O": 16.8}}, "structure": {"cell": {"a": 8.778, "c": 22.392}, "sites": [["Y", "3a", 0, 0, -0.0001], ["Nb", "3a", 0, 0, 0.222], ["Nb", "3a", 0, 0, 0.5038], ["Nb", "3a", 0, 0, 0.7222], ["P", "9b", 0.0475, 0.3802, 0.7804], ["P", "9b", 0.0708, 0.6871, 0.2799], ["O", "9b", 0.0126, 0.1974, 0.4593], ["O", "9b", 0.0284, 0.8375, 0.2734], ["O", "9b", 0.0532, 0.2074, 0.7702], ["O", "9b", 0.055, 0.2235, 0.0607], ["O", "9b", 0.1546, 0.7287, 0.6171], ["O", "9b", 0.1587, 0.4705, 0.8367], ["O", "9b", 0.1749, 0.6983, 0.2236], ["O", "9b", 0.1905, 0.7279, 0.3352]], "relaxed_in": "r²SCAN", "starting_structure": "a guess, made by putting other elements into another crystal's structure, and relaxing or resizing it with learned potentials"}, "ground_state": {"method": "r²SCAN", "program": "our DFT code", "energy_above_hull_meV_per_atom": 0, "magnetic_order": "none"}, "notes_on_the_results": {"notes": ["The basins leave out 8% of the cell, where the density is under 0.001 electrons per bohr³."]}, "run_times": {"this_property": ["Our DFT code, r²SCAN single point with Bader charges (34 atoms, 98 k-points): 30 s on 16 vCPUs (AMD EPYC)."]}}